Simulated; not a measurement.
{"property": "energy of slip along a plane", "host": "Pt3Ti", "host_structure": "L1₂", "slip": "slip by 1/2[1 1 0] on (0 0 1)", "series": ["The slip by 1/2[1 1 0] on (0 0 1) in L1₂ crystals", "Slip in L1₂ Pt3Ti"], "definition": "It's the generalised stacking-fault energy: the excess over the perfect crystal, for each unit of area, as the crystal above a plane slips on that below. Its highest value is the unstable fault energy, and isn't a dislocation's Peierls barrier. On the straight path the atoms and the cell relax only along the normal. No atom relaxes along the vector, and the plane keeps its smallest cell, so a lower route may exist. Where the plane has unlike gaps between its layers of atoms, the curve is for one of them, which the structure shows.", "method": "r²SCAN, with plane waves and PAW, in a leaning periodic cell of 24 atoms with no vacuum, and one slip plane in its 24 Å. The learned potential PET-MAD mapped 121 shifts, up to 1.0 Å to either side of the straight path. It found no route over 4% lower, and r²SCAN's top fell by under 2% when it was shaken and freed sideways. The plane waves faded out smoothly about a cutoff of 570 eV, with Gaussian smearing of 0.2 eV, and energies are taken to zero width. It was relaxed on 9×9×1 k-points, and its energy is on 14×14×2. The DFT code's search for lower electronic states ran on each final structure, and included magnetic ones. PBEsol, RPBE and LDA repeated the highest points and the end as single points on r²SCAN's structures, at 330, 330 and 330 eV. The structures were scaled by 0.995 for PBEsol, 1.013 for RPBE and 0.988 for LDA, which brings the pure host to that functional's own volume. There is no spin–orbit coupling, and no vibration or temperature. Neighbours are listed out to 3.38 Å, or to 1.22 times the nearest one's distance if that is more.", "known_errors": "The energy of slip hasn't been checked against measurements. Cells half as long again moved six curves' tops by 0.3% on average. A search on a wider grid, with about four times the points, found no lower unbroken path for any of 20 curves drawn at random.", "geometry_r2SCAN": {"vector_in_the_printed_cells_ang": [-1.961, -1.961, 0.0], "its_length_ang": 2.773, "gap_between_the_atomic_planes_ang": 1.961}, "straight_path": {"highest_energy_mJ_per_m2": {"r2SCAN": 900, "PBEsol": 1015, "RPBE": 837, "LDA": 1024}, "its_share_of_the_vector": 0.45, "steepest_slope_r2SCAN_GPa": 13.57, "curve_r2SCAN": {"share_of_the_vector": [0.1, 0.2, 0.3, 0.4, 0.45, 0.5, 0.6, 0.7, 0.8, 0.9, 1.0], "energy_mJ_per_m2": [202, 564, 808, 893, 900, 894, 846, 728, 497, 160], "restoring_stress_GPa": [12.46, 11.68, 5.57, 1.24, 0.04, -0.88, -2.87, -6.08, -10.76, -11.6, 0.0], "expansion_along_the_normal_ang": [0.04, 0.13, 0.21, 0.27, 0.28, 0.29, 0.29, 0.25, 0.18, 0.08, 0.04], "shortest_distance_across_the_plane_ang": ["Ti–Pt 2.68", "Ti–Pt 2.65", "Ti–Pt 2.64", "Ti–Pt 2.62", "Ti–Pt 2.61", "Ti–Pt 2.61", "Ti–Pt 2.60", "Ti–Pt 2.60", "Ti–Pt 2.60", "Ti–Pt 2.63", "Ti–Pt 2.72"]}, "at_the_highest_point_r2SCAN": {"on_the_coarser_mesh_mJ_per_m2": 894, "nearest_inequivalent_atoms": [{"element": "Pt", "height_ang": -3.15, "neighbours_ang": "2 Ti at 2.744, 2 Pt at 2.764, 6 Pt at 2.773, 2 Ti at 2.831", "bader_charge_e": -0.56}, {"element": "Pt", "height_ang": -1.2, "neighbours_ang": "2 Pt at 2.693, 4 Pt at 2.764, 4 Ti at 2.774", "bader_charge_e": -0.69}, {"element": "Ti", "height_ang": -1.11, "neighbours_ang": "2 Pt at 2.613, 4 Pt at 2.774, 4 Pt at 2.831", "bader_charge_e": 1.66}, {"element": "Pt", "height_ang": 1.11, "neighbours_ang": "1 Ti at 2.613, 2 Ti at 2.690, 1 Pt at 2.693, 4 Pt at 2.773, 2 Pt at 2.783", "bader_charge_e": -0.54}, {"element": "Ti", "height_ang": 2.95, "neighbours_ang": "4 Pt at 2.690, 4 Pt at 2.776, 4 Pt at 2.855", "bader_charge_e": 1.68}, {"element": "Pt", "height_ang": 3.08, "neighbours_ang": "4 Pt at 2.759, 4 Ti at 2.776, 4 Pt at 2.783", "bader_charge_e": -0.55}], "cell_ang": [[3.921, 0.0, 0.0], [0.0, 3.921, 0.0], [-0.882, -0.882, 23.811]], "atoms_ang": ["Pt 0.000 1.961 0.922", "Pt 1.961 0.000 0.922", "Pt 1.961 1.961 2.879", "Ti 0.000 0.000 2.892", "Pt 0.000 1.961 4.835", "Pt 1.961 0.000 4.835", "Pt 1.961 1.961 6.789", "Ti 0.000 0.000 6.830", "Pt 0.000 1.961 8.750", "Pt 1.961 0.000 8.750", "Pt 1.961 1.961 10.697", "Ti 0.000 0.000 10.791", "Pt 3.039 1.078 13.002", "Pt 1.078 3.039 13.002", "Pt 1.078 1.078 14.978", "Ti 3.039 3.039 14.843", "Pt 3.039 1.078 16.918", "Pt 1.078 3.039 16.918", "Pt 1.078 1.078 18.866", "Ti 3.039 3.039 18.826", "Pt 3.039 1.078 20.822", "Pt 1.078 3.039 20.822", "Pt 1.078 1.078 22.776", "Ti 3.039 3.039 22.767"]}}, "perfect_crystal_r2SCAN": {"space_group": "Pm-3m (221)", "unstrained_cell_to_which_the_indices_refer": {"a_ang": 3.921, "b_ang": 3.921, "c_ang": 3.921, "alpha": 90.0, "beta": 90.0, "gamma": 90.0}, "bulk_modulus_at_fixed_shape_and_sites_GPa": 258, "atoms": [{"element": "Pt", "neighbours_ang": "8 Pt at 2.773, 4 Ti at 2.773", "bader_charge_e": -0.57}, {"element": "Ti", "neighbours_ang": "12 Pt at 2.773", "bader_charge_e": 1.7}]}, "run_times": ["r²SCAN relaxation of the perfect crystal, in the DFT code (4 atoms): 29 s on 8 vCPUs (AMD EPYC).", "a search of paths of slip on the learned potential PET-MAD (12 atoms): 36 s on 16 vCPUs (AMD EPYC).", "r²SCAN single points of the perfect crystal, in the DFT code (24 atoms): 984 s on 8 vCPUs (AMD EPYC).", "r²SCAN relaxations and single points along a slip, in the DFT code, 3 runs (24 atoms): 455 to 6,818 s each on 16 vCPUs (Intel Xeon 6975P-C, Intel Xeon Platinum 8488C).", "PBEsol search for the perfect crystal's volume, in the DFT code (4 atoms): 9 s on 8 vCPUs (Intel Xeon).", "PBEsol single points on r²SCAN's structures, in the DFT code (24 atoms): 667 s on 16 vCPUs (Intel Xeon Platinum 8259CL).", "RPBE search for the perfect crystal's volume, in the DFT code (4 atoms): 10 s on 8 vCPUs (Intel Xeon).", "RPBE single points on r²SCAN's structures, in the DFT code (24 atoms): 309 s on 16 vCPUs (AMD EPYC 9755).", "LDA search for the perfect crystal's volume, in the DFT code (4 atoms): 8 s on 8 vCPUs (Intel Xeon).", "LDA single points on r²SCAN's structures, in the DFT code (24 atoms): 327 s on 16 vCPUs (Intel Xeon 6975P-C)."]}